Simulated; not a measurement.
{"series": "Diffusion of Hf along the Σ3 (111)[1-10] symmetric tilt boundary of metals", "what_changes": "the host", "about": "These values are gathered from the members' own records, and the series may have further members that aren't given here. A pair of members is compared in the methods that have both. The methods disagree on it if two put it in opposite orders, each by more than any stated margin, and it's otherwise too close to tell if one is within that margin. Signs are counted likewise. A percentage is null where the mean size is within the margin. Agreement between methods doesn't show that they're right.", "quantities": [{"quantity": "activation energy in the easiest direction, in eV", "methods_and_checks": ["r²SCAN forms and saddles in the DFT code, from a learned potential's search, with the other methods as single points on those structures, scaled to their own lattices. They're at 0 K, with one defect in a small periodic cell. Each activation energy counts from the lowest state in its own cell, so a boundary that binds the mover can have a higher one than the crystal and still carry more. H, B, C, N and O were made to travel only as interstitials. This sort missed its lab check, of activation energies in metals. Differences between guests in one metal were off by 0.41 eV, or 148% of their measured size. Differences between metals' self-diffusion were off by 0.50 eV, or 54% of their measured size. Most guests' measurements are of the triple product, which includes segregation, and were compared with the route's top over the guest in the perfect crystal. The median of three of our higher-energy boundaries stood for a polycrystal. Each was taken in its easiest direction, though a real polycrystal needs the harder ones too."], "members": [{"member": "Cu (fcc)", "r²SCAN": 1.6, "PBEsol": 1.71, "RPBE": 1.41}, {"member": "Mo (bcc)", "r²SCAN": 3.02, "PBEsol": 2.86, "RPBE": 2.8}], "agreement": {"margin": 0.05, "all methods": {"on_each_member's_sign": {"agree": 2, "disagree": 0}, "on_each_pair's_order": {"agree": 1, "disagree": 0}}, "PBEsol against r²SCAN": {"on_each_member's_sign": {"agree": 2, "disagree": 0}, "on_each_pair's_order": {"agree": 1, "disagree": 0}, "mean_difference": -0.025, "mean_absolute_difference_as_percent_of_the_mean_size": 5.8, "mean_absolute_difference_in_changes_between_members_as_percent_of_their_mean_size": 19.0}, "RPBE against r²SCAN": {"on_each_member's_sign": {"agree": 2, "disagree": 0}, "on_each_pair's_order": {"agree": 1, "disagree": 0}, "mean_difference": -0.205, "mean_absolute_difference_as_percent_of_the_mean_size": 8.9, "mean_absolute_difference_in_changes_between_members_as_percent_of_their_mean_size": 2.1}}}, {"quantity": "segregation energy of the lowest state, in eV (negative where it's bound)", "methods_and_checks": ["r²SCAN forms and saddles in the DFT code, from a learned potential's search, with the other methods as single points on those structures, scaled to their own lattices. They're at 0 K, with one defect in a small periodic cell. Each activation energy counts from the lowest state in its own cell, so a boundary that binds the mover can have a higher one than the crystal and still carry more. H, B, C, N and O were made to travel only as interstitials. This sort missed its lab check, of activation energies in metals. Differences between guests in one metal were off by 0.41 eV, or 148% of their measured size. Differences between metals' self-diffusion were off by 0.50 eV, or 54% of their measured size. Most guests' measurements are of the triple product, which includes segregation, and were compared with the route's top over the guest in the perfect crystal. The median of three of our higher-energy boundaries stood for a polycrystal. Each was taken in its easiest direction, though a real polycrystal needs the harder ones too."], "members": [{"member": "Cu (fcc)", "r²SCAN": 0.05, "PBEsol": 0.05, "RPBE": 0.04}, {"member": "Mo (bcc)", "r²SCAN": -0.38, "PBEsol": -0.33, "RPBE": -0.35}], "agreement": {"margin": 0.05, "all methods": {"on_each_member's_sign": {"agree": 1, "disagree": 0, "too_close_to_tell": 1}, "on_each_pair's_order": {"agree": 1, "disagree": 0}}, "PBEsol against r²SCAN": {"on_each_member's_sign": {"agree": 1, "disagree": 0, "too_close_to_tell": 1}, "on_each_pair's_order": {"agree": 1, "disagree": 0}, "mean_difference": 0.025, "mean_absolute_difference_as_percent_of_the_mean_size": 11.6, "mean_absolute_difference_in_changes_between_members_as_percent_of_their_mean_size": 11.6}, "RPBE against r²SCAN": {"on_each_member's_sign": {"agree": 1, "disagree": 0, "too_close_to_tell": 1}, "on_each_pair's_order": {"agree": 1, "disagree": 0}, "mean_absolute_difference_as_percent_of_the_mean_size": 9.3, "mean_absolute_difference_in_changes_between_members_as_percent_of_their_mean_size": 9.3}}}, {"quantity": "activation energy in the easiest direction less the perfect crystal's, in eV", "methods_and_checks": ["r²SCAN forms and saddles in the DFT code, from a learned potential's search, with the other methods as single points on those structures, scaled to their own lattices. They're at 0 K, with one defect in a small periodic cell. Each activation energy counts from the lowest state in its own cell, so a boundary that binds the mover can have a higher one than the crystal and still carry more. H, B, C, N and O were made to travel only as interstitials. This sort missed its lab check, of activation energies in metals. Differences between guests in one metal were off by 0.41 eV, or 148% of their measured size. Differences between metals' self-diffusion were off by 0.50 eV, or 54% of their measured size. Most guests' measurements are of the triple product, which includes segregation, and were compared with the route's top over the guest in the perfect crystal. The median of three of our higher-energy boundaries stood for a polycrystal. Each was taken in its easiest direction, though a real polycrystal needs the harder ones too."], "members": [{"member": "Cu (fcc)", "r²SCAN": -0.04, "PBEsol": -0.03, "RPBE": -0.04}, {"member": "Mo (bcc)", "r²SCAN": -1.37, "PBEsol": -1.36, "RPBE": -1.13}], "agreement": {"margin": 0.05, "all methods": {"on_each_member's_sign": {"agree": 1, "disagree": 0, "too_close_to_tell": 1}, "on_each_pair's_order": {"agree": 1, "disagree": 0}}, "PBEsol against r²SCAN": {"on_each_member's_sign": {"agree": 1, "disagree": 0, "too_close_to_tell": 1}, "on_each_pair's_order": {"agree": 1, "disagree": 0}, "mean_absolute_difference_as_percent_of_the_mean_size": 1.4, "mean_absolute_difference_in_changes_between_members_as_percent_of_their_mean_size": 0.0}, "RPBE against r²SCAN": {"on_each_member's_sign": {"agree": 1, "disagree": 0, "too_close_to_tell": 1}, "on_each_pair's_order": {"agree": 1, "disagree": 0}, "mean_difference": 0.12, "mean_absolute_difference_as_percent_of_the_mean_size": 17.0, "mean_absolute_difference_in_changes_between_members_as_percent_of_their_mean_size": 18.0}}}, {"quantity": "activation energy of that mover's dilute flux in the easiest direction less the perfect crystal's, in eV (with the segregation energy counted)", "methods_and_checks": ["r²SCAN forms and saddles in the DFT code, from a learned potential's search, with the other methods as single points on those structures, scaled to their own lattices. They're at 0 K, with one defect in a small periodic cell. Each activation energy counts from the lowest state in its own cell, so a boundary that binds the mover can have a higher one than the crystal and still carry more. H, B, C, N and O were made to travel only as interstitials. This sort missed its lab check, of activation energies in metals. Differences between guests in one metal were off by 0.41 eV, or 148% of their measured size. Differences between metals' self-diffusion were off by 0.50 eV, or 54% of their measured size. Most guests' measurements are of the triple product, which includes segregation, and were compared with the route's top over the guest in the perfect crystal. The median of three of our higher-energy boundaries stood for a polycrystal. Each was taken in its easiest direction, though a real polycrystal needs the harder ones too."], "members": [{"member": "Cu (fcc)", "RPBE": 0.0}, {"member": "Mo (bcc)", "r²SCAN": -1.75, "PBEsol": -1.69, "RPBE": -1.48}]}]}